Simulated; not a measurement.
{"series": "added HF, on fluorinated bixbyite In₂O₃(111), with 3.4 bridging F per nm²", "what_changes": "the coverage", "about": "These values are gathered from the members' own records, and the series may have further members that aren't given here. A pair of members is compared in the methods that have both. The methods disagree on it if two put it in opposite orders, each by more than any stated margin, and it's otherwise too close to tell if one is within that margin. Signs are counted likewise. A percentage is null where the mean size is within the margin. Agreement between methods doesn't show that they're right.", "quantities": [{"quantity": "the mean energy of HF(g) → HF(surface, split or whole), in eV", "methods_and_checks": ["r²SCAN+rVV10, on the lowest structures that a search on learned potentials and DFT's relaxations found. A mean or a change counts from the starting surface. RPBE, rev-vdW-DF2 and HSE06 are single points on the r²SCAN+rVV10 structures and lattice, and of those only rev-vdW-DF2 has dispersion. The cell keeps the untreated lattice, so a modified layer can be strained. Energies have no zero-point, thermal or spin–orbit terms, and none is a barrier. These values haven't been checked against measurements."], "members": [{"member": "0.6 per nm², or 1 for each (1×1) cell of the unreconstructed face", "note": "The added atoms lie on the surface, and break none of its back bonds. Still whole: 0 of the 1 HF.", "r²SCAN+rVV10": -1.34, "RPBE": -0.67, "rev-vdW-DF2": -1.07, "HSE06": -0.99}, {"member": "1.1 per nm², or 2 for each (1×1) cell of the unreconstructed face", "note": "Back bonds broken in the cell: 4 (2 of them to the starting surface's bridging OH, NHₓ or F). Added atoms that lie beneath a neighbour, other than H on N, O or a halogen: 0. Still whole: 0 of the 2 HF. New bonds among the surface's own atoms: 2 In–F.", "r²SCAN+rVV10": -1.32, "RPBE": -0.55, "rev-vdW-DF2": -0.99, "HSE06": -1.0}, {"member": "2.3 per nm², or 4 for each (1×1) cell of the unreconstructed face", "note": "Back bonds broken in the cell: 4 (1 of them to the starting surface's bridging OH, NHₓ or F). Added atoms that lie beneath a neighbour, other than H on N, O or a halogen: 0. Still whole: 0 of the 4 HF. New bonds among the surface's own atoms: 1 In–F.", "r²SCAN+rVV10": -1.42, "RPBE": -0.59, "rev-vdW-DF2": -1.07, "HSE06": -1.08}, {"member": "3.4 per nm², or 6 for each (1×1) cell of the unreconstructed face", "note": "Back bonds broken in the cell: 6 (2 of them to the starting surface's bridging OH, NHₓ or F). Added atoms that lie beneath a neighbour, other than H on N, O or a halogen: 0. Still whole: 0 of the 6 HF. New bonds among the surface's own atoms: 1 In–F. Formed, and still on the surface: 1 H₂O (1 bonded to an atom of the surface).", "r²SCAN+rVV10": -1.41, "RPBE": -0.64, "rev-vdW-DF2": -1.09, "HSE06": -1.09}, {"member": "4.5 per nm², or 8 for each (1×1) cell of the unreconstructed face", "note": "Back bonds broken in the cell: 10 (2 of them to the starting surface's bridging OH, NHₓ or F). Added atoms that lie beneath a neighbour, other than H on N, O or a halogen: 1. Still whole: 0 of the 8 HF. New bonds among the surface's own atoms: 1 In–O. Formed, and still on the surface: 3 H₂O (3 bonded to an atom of the surface).", "r²SCAN+rVV10": -1.39, "RPBE": -0.64, "rev-vdW-DF2": -1.08, "HSE06": -1.09}], "agreement": {"margin": 0.03, "all methods": {"on_each_member's_sign": {"agree": 5, "disagree": 0}, "on_each_pair's_order": {"agree": 3, "disagree": 1, "too_close_to_tell": 6}}, "RPBE against r²SCAN+rVV10": {"on_each_member's_sign": {"agree": 5, "disagree": 0}, "on_each_pair's_order": {"agree": 3, "disagree": 1, "too_close_to_tell": 6}, "mean_difference": 0.758, "mean_absolute_difference_as_percent_of_the_mean_size": 55.1, "mean_absolute_difference_in_changes_between_members_as_percent_of_their_mean_size": 125.9}, "rev-vdW-DF2 against r²SCAN+rVV10": {"on_each_member's_sign": {"agree": 5, "disagree": 0}, "on_each_pair's_order": {"agree": 3, "disagree": 0, "too_close_to_tell": 7}, "mean_difference": 0.316, "mean_absolute_difference_as_percent_of_the_mean_size": 23.0, "mean_absolute_difference_in_changes_between_members_as_percent_of_their_mean_size": 66.7}, "HSE06 against r²SCAN+rVV10": {"on_each_member's_sign": {"agree": 5, "disagree": 0}, "on_each_pair's_order": {"agree": 6, "disagree": 0, "too_close_to_tell": 4}, "mean_difference": 0.326, "mean_absolute_difference_as_percent_of_the_mean_size": 23.7, "mean_absolute_difference_in_changes_between_members_as_percent_of_their_mean_size": 44.4}}}, {"quantity": "the rise of the vacuum level over the slab's inside, in eV", "methods_and_checks": [{"for": ["0.6 per nm², or 1 for each (1×1) cell of the unreconstructed face"], "about": "r²SCAN+rVV10, on the lowest structures that a search on learned potentials and DFT's relaxations found. A mean or a change counts from the starting surface. RPBE, rev-vdW-DF2 and HSE06 are single points on the r²SCAN+rVV10 structures and lattice, and of those only rev-vdW-DF2 has dispersion. The cell keeps the untreated lattice, so a modified layer can be strained. Energies have no zero-point, thermal or spin–orbit terms, and none is a barrier. These values haven't been checked against measurements."}, {"for": ["1.1 per nm², or 2 for each (1×1) cell of the unreconstructed face", "2.3 per nm², or 4 for each (1×1) cell of the unreconstructed face", "3.4 per nm², or 6 for each (1×1) cell of the unreconstructed face", "4.5 per nm², or 8 for each (1×1) cell of the unreconstructed face"], "about": "r²SCAN+rVV10, on the lowest structures that a search on learned potentials and DFT's relaxations found. A mean or a change counts from the starting surface. RPBE, rev-vdW-DF2 and HSE06 are single points on the r²SCAN+rVV10 structures and lattice, and of those only rev-vdW-DF2 has dispersion. The cell keeps the untreated lattice, so a modified layer can be strained. Energies have no zero-point, thermal or spin–orbit terms, and none is a barrier. These values haven't been checked against measurements. A rebuilt layer's shift of levels depends on the structure that its search ended in, which all the methods share. In 76 such layers a second search moved it by a mean 22% (0.24 eV) in r²SCAN+rVV10, and by up to 2 eV, with a change of sign. It moved 78 plain overlayers' shifts by a mean 4%, and seven of those by 0.05 to 0.5 eV."}], "members": [{"member": "0.6 per nm², or 1 for each (1×1) cell of the unreconstructed face", "r²SCAN+rVV10": -0.16, "RPBE": -0.15, "rev-vdW-DF2": -0.15, "HSE06": -0.16}, {"member": "1.1 per nm², or 2 for each (1×1) cell of the unreconstructed face", "r²SCAN+rVV10": -0.03, "RPBE": -0.03, "rev-vdW-DF2": -0.05, "HSE06": -0.02}, {"member": "2.3 per nm², or 4 for each (1×1) cell of the unreconstructed face", "r²SCAN+rVV10": 0.21, "RPBE": 0.21, "rev-vdW-DF2": 0.18, "HSE06": 0.25}, {"member": "3.4 per nm², or 6 for each (1×1) cell of the unreconstructed face", "r²SCAN+rVV10": 0.18, "RPBE": 0.19, "rev-vdW-DF2": 0.15, "HSE06": 0.22}, {"member": "4.5 per nm², or 8 for each (1×1) cell of the unreconstructed face", "r²SCAN+rVV10": 0.48, "RPBE": 0.47, "rev-vdW-DF2": 0.42, "HSE06": 0.55}], "agreement": {"margin": 0.03, "all methods": {"on_each_member's_sign": {"agree": 4, "disagree": 0, "too_close_to_tell": 1}, "on_each_pair's_order": {"agree": 9, "disagree": 0, "too_close_to_tell": 1}}, "RPBE against r²SCAN+rVV10": {"on_each_member's_sign": {"agree": 4, "disagree": 0, "too_close_to_tell": 1}, "on_each_pair's_order": {"agree": 9, "disagree": 0, "too_close_to_tell": 1}, "mean_difference": 0.002, "mean_absolute_difference_as_percent_of_the_mean_size": 2.8, "mean_absolute_difference_in_changes_between_members_as_percent_of_their_mean_size": 3.3}, "rev-vdW-DF2 against r²SCAN+rVV10": {"on_each_member's_sign": {"agree": 4, "disagree": 0, "too_close_to_tell": 1}, "on_each_pair's_order": {"agree": 9, "disagree": 0, "too_close_to_tell": 1}, "mean_difference": -0.026, "mean_absolute_difference_as_percent_of_the_mean_size": 14.2, "mean_absolute_difference_in_changes_between_members_as_percent_of_their_mean_size": 9.9}, "HSE06 against r²SCAN+rVV10": {"on_each_member's_sign": {"agree": 4, "disagree": 0, "too_close_to_tell": 1}, "on_each_pair's_order": {"agree": 9, "disagree": 0, "too_close_to_tell": 1}, "mean_difference": 0.032, "mean_absolute_difference_as_percent_of_the_mean_size": 15.1, "mean_absolute_difference_in_changes_between_members_as_percent_of_their_mean_size": 11.2}}}, {"quantity": "the energy to take off InF₃(g), in eV", "methods_and_checks": ["r²SCAN+rVV10. Each value is one local removal from the lowest structure that a search found, with ligands from within 5 Å. What stays behind was only relaxed, so a value is an upper bound, and can jump by several eV between members with the atom that was within reach and how well its hole heals. All the methods share those structures, so their agreement doesn't make such a jump a trend in etching. None has been checked against a measurement. RPBE, rev-vdW-DF2 and HSE06 are single points on the r²SCAN+rVV10 structures and lattice, and of those only rev-vdW-DF2 has dispersion. The cell keeps the untreated lattice, so a modified layer can be strained. Energies have no zero-point, thermal or spin–orbit terms, and none is a barrier."], "members": [{"member": "0.6 per nm², or 1 for each (1×1) cell of the unreconstructed face", "note": "Bonds cut: 5 In–O and 6 In–F. It had 1 of its 3 ligands, and took 2 from other atoms.", "r²SCAN+rVV10": 6.85, "RPBE": 4.44, "rev-vdW-DF2": 5.89, "HSE06": 5.55}, {"member": "1.1 per nm², or 2 for each (1×1) cell of the unreconstructed face", "note": "Bonds cut: 5 In–F and 5 In–O. It had 1 of its 3 ligands, and took 2 from other atoms.", "r²SCAN+rVV10": 5.96, "RPBE": 3.35, "rev-vdW-DF2": 4.96, "HSE06": 4.7}, {"member": "2.3 per nm², or 4 for each (1×1) cell of the unreconstructed face", "note": "Bonds cut: 3 In–O and 4 In–F. It had 3 of its 3 ligands already.", "r²SCAN+rVV10": 5.16, "RPBE": 2.06, "rev-vdW-DF2": 4.0, "HSE06": 3.71}, {"member": "3.4 per nm², or 6 for each (1×1) cell of the unreconstructed face", "note": "Bonds cut: 3 In–O and 4 In–F. It had 3 of its 3 ligands already.", "r²SCAN+rVV10": 5.09, "RPBE": 2.04, "rev-vdW-DF2": 3.93, "HSE06": 3.67}, {"member": "4.5 per nm², or 8 for each (1×1) cell of the unreconstructed face", "note": "Bonds cut: 3 In–O and 4 In–F. It had 3 of its 3 ligands already.", "r²SCAN+rVV10": 4.93, "RPBE": 1.55, "rev-vdW-DF2": 3.69, "HSE06": 3.33}], "agreement": {"margin": 0.03, "all methods": {"on_each_member's_sign": {"agree": 5, "disagree": 0}, "on_each_pair's_order": {"agree": 9, "disagree": 0, "too_close_to_tell": 1}}, "RPBE against r²SCAN+rVV10": {"on_each_member's_sign": {"agree": 5, "disagree": 0}, "on_each_pair's_order": {"agree": 9, "disagree": 0, "too_close_to_tell": 1}, "mean_difference": -2.91, "mean_absolute_difference_as_percent_of_the_mean_size": 52.0, "mean_absolute_difference_in_changes_between_members_as_percent_of_their_mean_size": 51.6}, "rev-vdW-DF2 against r²SCAN+rVV10": {"on_each_member's_sign": {"agree": 5, "disagree": 0}, "on_each_pair's_order": {"agree": 10, "disagree": 0}, "mean_difference": -1.1, "mean_absolute_difference_as_percent_of_the_mean_size": 19.7, "mean_absolute_difference_in_changes_between_members_as_percent_of_their_mean_size": 15.3}, "HSE06 against r²SCAN+rVV10": {"on_each_member's_sign": {"agree": 5, "disagree": 0}, "on_each_pair's_order": {"agree": 10, "disagree": 0}, "mean_difference": -1.41, "mean_absolute_difference_as_percent_of_the_mean_size": 25.1, "mean_absolute_difference_in_changes_between_members_as_percent_of_their_mean_size": 17.6}}}, {"quantity": "the energy to take off H₂O(g), in eV", "methods_and_checks": ["r²SCAN+rVV10. Each value is one local removal from the lowest structure that a search found, with ligands from within 5 Å. What stays behind was only relaxed, so a value is an upper bound, and can jump by several eV between members with the atom that was within reach and how well its hole heals. All the methods share those structures, so their agreement doesn't make such a jump a trend in etching. None has been checked against a measurement. RPBE, rev-vdW-DF2 and HSE06 are single points on the r²SCAN+rVV10 structures and lattice, and of those only rev-vdW-DF2 has dispersion. The cell keeps the untreated lattice, so a modified layer can be strained. Energies have no zero-point, thermal or spin–orbit terms, and none is a barrier."], "members": [{"member": "1.1 per nm², or 2 for each (1×1) cell of the unreconstructed face", "note": "Bonds cut: 2 In–O and 1 O–H. It had 1 of its 2 ligands, and took 1 from other atoms. With the rest in its lowest known form it would be 0.99 eV in r²SCAN+rVV10.", "r²SCAN+rVV10": 1.44, "RPBE": 0.82, "rev-vdW-DF2": 1.23, "HSE06": 1.23}, {"member": "2.3 per nm², or 4 for each (1×1) cell of the unreconstructed face", "note": "Bonds cut: 3 In–O and 1 O–H. It had 1 of its 2 ligands, and took 1 from other atoms.", "r²SCAN+rVV10": 1.38, "RPBE": 0.62, "rev-vdW-DF2": 1.13, "HSE06": 1.11}, {"member": "3.4 per nm², or 6 for each (1×1) cell of the unreconstructed face", "note": "Bonds cut: 1 In–O. It had 2 of its 2 ligands already.", "r²SCAN+rVV10": 1.45, "RPBE": 0.7, "rev-vdW-DF2": 1.22, "HSE06": 1.19}, {"member": "4.5 per nm², or 8 for each (1×1) cell of the unreconstructed face", "note": "Bonds cut: 1 In–O. It had 2 of its 2 ligands already.", "r²SCAN+rVV10": 1.27, "RPBE": 0.51, "rev-vdW-DF2": 1.04, "HSE06": 0.95}], "agreement": {"margin": 0.03, "all methods": {"on_each_member's_sign": {"agree": 4, "disagree": 0}, "on_each_pair's_order": {"agree": 5, "disagree": 0, "too_close_to_tell": 1}}, "RPBE against r²SCAN+rVV10": {"on_each_member's_sign": {"agree": 4, "disagree": 0}, "on_each_pair's_order": {"agree": 5, "disagree": 0, "too_close_to_tell": 1}, "mean_difference": -0.722, "mean_absolute_difference_as_percent_of_the_mean_size": 52.2, "mean_absolute_difference_in_changes_between_members_as_percent_of_their_mean_size": 71.7}, "rev-vdW-DF2 against r²SCAN+rVV10": {"on_each_member's_sign": {"agree": 4, "disagree": 0}, "on_each_pair's_order": {"agree": 5, "disagree": 0, "too_close_to_tell": 1}, "mean_difference": -0.23, "mean_absolute_difference_as_percent_of_the_mean_size": 16.6, "mean_absolute_difference_in_changes_between_members_as_percent_of_their_mean_size": 20.0}, "HSE06 against r²SCAN+rVV10": {"on_each_member's_sign": {"agree": 4, "disagree": 0}, "on_each_pair's_order": {"agree": 5, "disagree": 0, "too_close_to_tell": 1}, "mean_difference": -0.265, "mean_absolute_difference_as_percent_of_the_mean_size": 19.1, "mean_absolute_difference_in_changes_between_members_as_percent_of_their_mean_size": 56.7}}}]}